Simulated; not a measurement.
{"series": "Adsorption of compounds of S on Ru(0001), with a full layer of H in fcc hollows", "what_changes": "the ligands", "about": "These values are gathered from the members' own records, and the series may have further members that aren't given here. A pair of members is compared in the methods that have both. The methods disagree on it if two put it in opposite orders, each by more than any stated margin, and it's otherwise too close to tell if one is within that margin. Signs are counted likewise. A percentage is null where the mean size is within the margin. Agreement between methods doesn't show that they're right.", "quantities": [{"quantity": "adsorption energy, in eV", "methods_and_checks": ["Plane-wave PAW DFT, with one adsorbate in a periodic slab's cell. A learned potential proposed the poses, r²SCAN+rVV10 relaxed the best, and the other functionals took its lowest structure, which they relaxed again on metals and left as it was elsewhere, so another form may be lower in them. Each value is for the lowest structure found in which the adsorbate stays whole, counted from the clean slab and the free adsorbate, and is negative for binding. A member that reacted in every start, or in effect in its lowest structure, is missing. Reactions weren't searched for and no barrier was calculated, so a member with no remark on a lower product may be only metastable too. Members can also differ in their cell, as each one's coverage shows, and unlike surfaces in their slab's thickness and in how fully they're ended."], "members": [{"member": "SOCl2", "note": "1.0 per nm²; no bond to the surface; its class is unchecked against measurements", "r²SCAN+rVV10": -0.4, "rev-vdW-DF2": -0.35, "vdW-DF2": -0.35}, {"member": "SF4", "note": "1.0 per nm²; no bond to the surface; its class is unchecked against measurements", "r²SCAN+rVV10": -0.33, "rev-vdW-DF2": -0.25, "vdW-DF2": -0.27}, {"member": "SF6", "note": "1.0 per nm²; no bond to the surface; its class is unchecked against measurements", "r²SCAN+rVV10": -0.27, "rev-vdW-DF2": -0.19, "vdW-DF2": -0.23}], "agreement": {"margin": 0.05, "all methods": {"on_each_member's_sign": {"agree": 3, "disagree": 0}, "on_each_pair's_order": {"agree": 2, "disagree": 0, "too_close_to_tell": 1}}, "rev-vdW-DF2 against r²SCAN+rVV10": {"on_each_member's_sign": {"agree": 3, "disagree": 0}, "on_each_pair's_order": {"agree": 3, "disagree": 0}, "mean_difference": 0.07, "mean_absolute_difference_as_percent_of_the_mean_size": 21.0, "mean_absolute_difference_in_changes_between_members_as_percent_of_their_mean_size": 23.1}, "vdW-DF2 against r²SCAN+rVV10": {"on_each_member's_sign": {"agree": 3, "disagree": 0}, "on_each_pair's_order": {"agree": 2, "disagree": 0, "too_close_to_tell": 1}, "mean_difference": 0.05, "mean_absolute_difference_as_percent_of_the_mean_size": 15.0, "mean_absolute_difference_in_changes_between_members_as_percent_of_their_mean_size": 15.4}}}]}